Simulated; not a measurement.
{"series": "Adsorption of the chlorosilanes on bare β-Si₃N₄(0001), beyond DFT", "what_changes": "the number of Cl", "about": "These values are gathered from the members' own records, and the series may have further members that aren't given here. A pair of members is compared in the methods that have both. The methods disagree on it if two put it in opposite orders, each by more than any stated margin, and it's otherwise too close to tell if one is within that margin. Signs are counted likewise. A percentage is null where the mean size is within the margin. Agreement between methods doesn't show that they're right.", "quantities": [{"quantity": "adsorption energy, in eV", "methods_and_checks": ["Plane-wave PAW DFT, with one adsorbate in a periodic slab's cell. A learned potential proposed the poses, r²SCAN+rVV10 relaxed the best, and the other functionals took its lowest structure, which they relaxed again on metals and left as it was elsewhere, so another form may be lower in them. Each value is for the lowest structure found in which the adsorbate stays whole, counted from the clean slab and the free adsorbate, and is negative for binding. A member that reacted in every start, or in effect in its lowest structure, is missing. Reactions weren't searched for and no barrier was calculated, so a member with no remark on a lower product may be only metastable too. Members can also differ in their cell, as each one's coverage shows, and unlike surfaces in their slab's thickness and in how fully they're ended. The methods beyond DFT are single points on r²SCAN+rVV10's structures. The RPA takes the whole slab and PBEsol's orbitals, and rSE adds renormalised single excitations. A CCSD(T)-corrected value is RPA+rSE's on the slab, or failing that r²SCAN+rVV10's, plus CCSD(T)'s difference from it on a capped cluster."], "members": [{"member": "SiH4", "note": "0.7 per nm²; H bonded to the surface's Si at 1.64 Å; counted from a metastable form of the clean slab; the search also met a lower product of a reaction, at -3.94 eV in r²SCAN+rVV10; in r²SCAN+rVV10 its class is unchecked against measurements; in CCSD(T) its class is unchecked against measurements", "CCSD(T)-corrected": -0.86, "RPA+rSE": -0.91, "RPA": -0.76, "r²SCAN+rVV10": -0.98, "rev-vdW-DF2": -0.9, "RPBE-D3": -0.84, "HSE06-D3": -1.09, "ωB97M-V": -0.97}, {"member": "SiCl4", "note": "0.7 per nm²; Si bonded to the surface's N at 1.72 Å; counted from a metastable form of the clean slab; the search also met a lower product of a reaction, at -3.32 eV in r²SCAN+rVV10; in r²SCAN+rVV10 its class is unchecked against measurements; in RPA+rSE its class is unchecked against measurements", "RPA+rSE": -2.72, "RPA": -2.51, "r²SCAN+rVV10": -2.9, "rev-vdW-DF2": -2.62, "RPBE-D3": -2.29, "HSE06-D3": -3.26, "ωB97M-V": -2.96}], "agreement": {"margin": 0.05, "all methods": {"on_each_member's_sign": {"agree": 2, "disagree": 0}, "on_each_pair's_order": {"agree": 1, "disagree": 0}}, "RPA against RPA+rSE": {"on_each_member's_sign": {"agree": 2, "disagree": 0}, "on_each_pair's_order": {"agree": 1, "disagree": 0}, "mean_difference": 0.18, "mean_absolute_difference_as_percent_of_the_mean_size": 9.9, "mean_absolute_difference_in_changes_between_members_as_percent_of_their_mean_size": 3.3}, "r²SCAN+rVV10 against RPA+rSE": {"on_each_member's_sign": {"agree": 2, "disagree": 0}, "on_each_pair's_order": {"agree": 1, "disagree": 0}, "mean_difference": -0.125, "mean_absolute_difference_as_percent_of_the_mean_size": 6.9, "mean_absolute_difference_in_changes_between_members_as_percent_of_their_mean_size": 6.1}, "rev-vdW-DF2 against RPA+rSE": {"on_each_member's_sign": {"agree": 2, "disagree": 0}, "on_each_pair's_order": {"agree": 1, "disagree": 0}, "mean_difference": 0.055, "mean_absolute_difference_as_percent_of_the_mean_size": 3.0, "mean_absolute_difference_in_changes_between_members_as_percent_of_their_mean_size": 5.0}, "RPBE-D3 against RPA+rSE": {"on_each_member's_sign": {"agree": 2, "disagree": 0}, "on_each_pair's_order": {"agree": 1, "disagree": 0}, "mean_difference": 0.25, "mean_absolute_difference_as_percent_of_the_mean_size": 13.8, "mean_absolute_difference_in_changes_between_members_as_percent_of_their_mean_size": 19.9}, "HSE06-D3 against RPA+rSE": {"on_each_member's_sign": {"agree": 2, "disagree": 0}, "on_each_pair's_order": {"agree": 1, "disagree": 0}, "mean_difference": -0.36, "mean_absolute_difference_as_percent_of_the_mean_size": 19.8, "mean_absolute_difference_in_changes_between_members_as_percent_of_their_mean_size": 19.9}, "ωB97M-V against RPA+rSE": {"on_each_member's_sign": {"agree": 2, "disagree": 0}, "on_each_pair's_order": {"agree": 1, "disagree": 0}, "mean_difference": -0.15, "mean_absolute_difference_as_percent_of_the_mean_size": 8.3, "mean_absolute_difference_in_changes_between_members_as_percent_of_their_mean_size": 9.9}}}]}